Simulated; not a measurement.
{"formula": "YNb3S6", "space_group": "P6_3/mcm", "property": "effective masses", "method": {"name": "r²SCAN without spin–orbit coupling or phonons, as the bare bands' conductivity masses, averaged over each edge's carriers at 300 K", "program": "The DFT code and BoltzTraP2 26.3.1", "known_error": "In our tests against HSE06 with spin–orbit coupling, r²SCAN's mean masses were 8% off for the electrons of 12 semiconductors and 13% off for the holes of nine, which were mostly too light."}, "notes": ["A carrier's mass is the harmonic mean over directions.", "The distance to the next band is the least at one k-point, among the states within 0.1 eV of the edge."], "values": {"electron_mass_mₑ": 0.53, "electron_masses_by_direction_mₑ": {"in the ab plane": 0.61, "along c": 0.42}, "electron_density_of_states_mass_mₑ": 1.1, "effective_density_of_conduction_states_at_300_K_per_cm3": 2.8e+19, "conduction_bottom_at": "M", "distance_to_the_next_conduction_band_eV": 0.45, "hole_mass_mₑ": 0.52, "hole_masses_by_direction_mₑ": {"in the ab plane": 0.6, "along c": 0.41}, "hole_density_of_states_mass_mₑ": 0.52, "effective_density_of_valence_states_at_300_K_per_cm3": 9.3e+18, "valence_top_at": "Γ", "distance_to_the_next_valence_band_eV": 0.17}, "structure": {"cell": {"a": 5.821, "c": 13.78}, "sites": [["Y", "2b", 0, 0, 0], ["Nb", "2a", 0, 0, 0.25], ["Nb", "4c", "1/3", "2/3", 0.25], ["S", "12k", 0.3374, 0, 0.136]], "relaxed_in": "r²SCAN", "starting_structure": "a guess, made by putting other elements into another crystal's structure, and relaxing or resizing it with learned potentials"}, "ground_state": {"method": "r²SCAN", "program": "dft", "energy_above_hull_meV_per_atom": 0, "magnetic_order": "none"}, "notes_on_the_results": {"notes": ["The remaining notes are on the crystal's structure and ground state.", "At its size, the gap in r²SCAN is typically 20 to 40% too narrow, by our tests, and can be under half the real one."]}, "run_times": {"this_property": ["r²SCAN single point with band energies (20 atoms, 81 k-points, bands at 16 k-points): 16 s on 4 vCPUs (AMD EPYC).", "r²SCAN single point with band energies, 5 runs (20 atoms, 81 k-points): from 9 s (bands at 43 k-points) to 37 s (bands at 320 k-points) on 16 vCPUs (AMD EPYC), summing to 97 s.", "BoltzTraP2, band interpolation and Boltzmann transport (20 atoms, 8 bands, 296 irreducible k-points): 8 s on 4 vCPUs (Intel Xeon).", "Together these used 27 vCPU-minutes."]}}